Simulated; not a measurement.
{"series": "Reactions of Pt(CH2CHCH2)2 in the gas: oxidative addition", "what_changes": "the other molecule", "about": "These values are gathered from the members' own records, and the series may have further members that aren't given here. A pair of members is compared in the methods that have both. The methods disagree on it if two put it in opposite orders, each by more than any stated margin, and it's otherwise too close to tell if one is within that margin. Signs are counted likewise. A percentage is null where the mean size is within the margin. Agreement between methods doesn't show that they're right.", "quantities": [{"quantity": "the reaction's enthalpy at 298 K, in kJ/mol", "methods_and_checks": ["Single points in def2-TZVPD in PySCF, on ωB97X-D3(BJ) structures (or in a few cases ωB97X-V's) that the learned potential OrbMol-v2 proposed, with harmonic thermal terms. Each is one reaction of free molecules in the gas, which was listed by rule, and the pair may react faster in another way. Against measurements on small molecules, ωB97M-V missed three of our five marks. Its reaction enthalpies are off by 7 kJ/mol on average (8%) in 27 cases with no transition metal, which passed, and by 20 (24%) in 14 with one, which missed. Its 16 rates of abstraction are off threefold on average, which passed. Its 12 other rates are off twentyfold, and their changes between like cases by 106%, which missed. The worst are its only two of transition metals: Ti(NMe2)4 with NH3 is ten million times too slow, for no known reason, and Fe(CO)4 with H2, which changes spin, 20,000 times too fast. Its 20 activation energies are off by 7 kJ/mol (42%), which missed. In that order CCSD(T), which lacks that Ti case, is off by 6%, 16%, elevenfold, eightfold and 21%. Four more cases have no calculated rate. Nearly all the rates are of silanes and germanes, and none is of Mo, W, Ru, Rh or Ir, nor of an exchange between centres, a silylation, an addition to an oxo or a transfer of O."], "members": [{"member": "Pt(CH2CHCH2)2 + CH3CH2I → Pt(CH2CHCH2)2(C2H5)I", "note": "Its own record has doubts.", "ωB97M-V": -7.0, "PW6B95-D3(BJ)": -7.5, "PBE0-D3(BJ)": -13.2, "r²SCAN-D4": -21.8}, {"member": "Pt(CH2CHCH2)2 + CH3OH → PtH(CH2CHCH2)2(CH3O)", "note": "Its own record has doubts.", "ωB97M-V": 116.8, "PW6B95-D3(BJ)": 121.4, "PBE0-D3(BJ)": 114.3, "r²SCAN-D4": 87.9}, {"member": "Pt(CH2CHCH2)2 + CH4 → PtH(CH2CHCH2)2(CH3)", "note": "Its own record has doubts.", "ωB97M-V": 116.6, "PW6B95-D3(BJ)": 125.6, "PBE0-D3(BJ)": 111.5, "r²SCAN-D4": 99.7}, {"member": "Pt(CH2CHCH2)2 + Cl2 → Pt(CH2CHCH2)2Cl2", "note": "Its own record has doubts.", "ωB97M-V": -184.3, "PW6B95-D3(BJ)": -180.7, "PBE0-D3(BJ)": -186.7, "r²SCAN-D4": -206.1}, {"member": "Pt(CH2CHCH2)2 + GeH4 → PtH(CH2CHCH2)2(GeH3)", "note": "Its own record has doubts.", "ωB97M-V": -11.0, "PW6B95-D3(BJ)": -3.3, "PBE0-D3(BJ)": -16.9, "r²SCAN-D4": -22.2}, {"member": "Pt(CH2CHCH2)2 + H2 → PtH2(CH2CHCH2)2", "note": "Its own record has doubts.", "ωB97M-V": 35.4, "PW6B95-D3(BJ)": 46.5, "PBE0-D3(BJ)": 30.5, "r²SCAN-D4": 22.0}, {"member": "Pt(CH2CHCH2)2 + H2O → PtH(CH2CHCH2)2(OH)", "note": "Its own record has doubts.", "ωB97M-V": 122.9, "PW6B95-D3(BJ)": 125.7, "PBE0-D3(BJ)": 121.3, "r²SCAN-D4": 96.2}, {"member": "Pt(CH2CHCH2)2 + HBr → PtH(CH2CHCH2)2Br", "note": "Its own record has doubts.", "ωB97M-V": -4.9, "PW6B95-D3(BJ)": -5.1, "PBE0-D3(BJ)": -13.2, "r²SCAN-D4": -22.1}, {"member": "Pt(CH2CHCH2)2 + HCl → PtH(CH2CHCH2)2Cl", "note": "Its own record has doubts.", "ωB97M-V": 13.3, "PW6B95-D3(BJ)": 13.7, "PBE0-D3(BJ)": 6.6, "r²SCAN-D4": -6.5}, {"member": "Pt(CH2CHCH2)2 + HI → PtH(CH2CHCH2)2I", "note": "Its own record has doubts.", "ωB97M-V": -24.2, "PW6B95-D3(BJ)": -21.9, "PBE0-D3(BJ)": -32.0, "r²SCAN-D4": -38.7}, {"member": "Pt(CH2CHCH2)2 + N2H4 → Pt(CH2CHCH2)2(NH2)2", "note": "Its own record has doubts.", "ωB97M-V": 32.9, "PW6B95-D3(BJ)": 35.1, "PBE0-D3(BJ)": 30.1, "r²SCAN-D4": -0.6}, {"member": "Pt(CH2CHCH2)2 + NH3 → PtH(CH2CHCH2)2(NH2)", "note": "Its own record has doubts.", "ωB97M-V": 129.5, "PW6B95-D3(BJ)": 135.3, "PBE0-D3(BJ)": 124.8, "r²SCAN-D4": 106.1}, {"member": "Pt(CH2CHCH2)2 + Si2H6 → Pt(CH2CHCH2)2(SiH3)2", "note": "Its own record has doubts.", "ωB97M-V": -78.4, "PW6B95-D3(BJ)": -64.3, "PBE0-D3(BJ)": -72.6, "r²SCAN-D4": -75.7}, {"member": "Pt(CH2CHCH2)2 + SiH4 → PtH(CH2CHCH2)2(SiH3)", "note": "Its own record has doubts.", "ωB97M-V": -12.0, "PW6B95-D3(BJ)": -3.0, "PBE0-D3(BJ)": -18.2, "r²SCAN-D4": -24.2}, {"member": "Pt(CH2CHCH2)2 + SiHCl3 → PtH(CH2CHCH2)2(SiCl3)", "note": "Its own record has doubts.", "ωB97M-V": -47.4, "PW6B95-D3(BJ)": -36.8, "PBE0-D3(BJ)": -50.3, "r²SCAN-D4": -53.2}], "agreement": {"margin": 4.0, "all methods": {"on_each_member's_sign": {"agree": 11, "disagree": 1, "too_close_to_tell": 3}, "on_each_pair's_order": {"agree": 95, "disagree": 1, "too_close_to_tell": 9}}, "PW6B95-D3(BJ) against ωB97M-V": {"on_each_member's_sign": {"agree": 13, "disagree": 0, "too_close_to_tell": 2}, "on_each_pair's_order": {"agree": 96, "disagree": 1, "too_close_to_tell": 8}, "mean_difference": 5.5, "mean_absolute_difference_as_percent_of_the_mean_size": 9.0, "mean_absolute_difference_in_changes_between_members_as_percent_of_their_mean_size": 5.6}, "PBE0-D3(BJ) against ωB97M-V": {"on_each_member's_sign": {"agree": 15, "disagree": 0}, "on_each_pair's_order": {"agree": 98, "disagree": 0, "too_close_to_tell": 7}, "mean_difference": -4.15, "mean_absolute_difference_as_percent_of_the_mean_size": 7.9, "mean_absolute_difference_in_changes_between_members_as_percent_of_their_mean_size": 3.7}, "r²SCAN-D4 against ωB97M-V": {"on_each_member's_sign": {"agree": 13, "disagree": 1, "too_close_to_tell": 1}, "on_each_pair's_order": {"agree": 96, "disagree": 0, "too_close_to_tell": 9}, "mean_difference": -17.2, "mean_absolute_difference_as_percent_of_the_mean_size": 28.1, "mean_absolute_difference_in_changes_between_members_as_percent_of_their_mean_size": 11.0}}}, {"quantity": "the enthalpy of the fastest path's highest saddle over the free reactants at 298 K, in kJ/mol", "methods_and_checks": ["Single points in def2-TZVPD in PySCF, on ωB97X-D3(BJ) structures (or in a few cases ωB97X-V's) that the learned potential OrbMol-v2 proposed, with harmonic thermal terms. Each is one reaction of free molecules in the gas, which was listed by rule, and the pair may react faster in another way. Against measurements on small molecules, ωB97M-V missed three of our five marks. Its reaction enthalpies are off by 7 kJ/mol on average (8%) in 27 cases with no transition metal, which passed, and by 20 (24%) in 14 with one, which missed. Its 16 rates of abstraction are off threefold on average, which passed. Its 12 other rates are off twentyfold, and their changes between like cases by 106%, which missed. The worst are its only two of transition metals: Ti(NMe2)4 with NH3 is ten million times too slow, for no known reason, and Fe(CO)4 with H2, which changes spin, 20,000 times too fast. Its 20 activation energies are off by 7 kJ/mol (42%), which missed. In that order CCSD(T), which lacks that Ti case, is off by 6%, 16%, elevenfold, eightfold and 21%. Four more cases have no calculated rate. Nearly all the rates are of silanes and germanes, and none is of Mo, W, Ru, Rh or Ir, nor of an exchange between centres, a silylation, an addition to an oxo or a transfer of O."], "members": [{"member": "Pt(CH2CHCH2)2 + CH3CH2I → Pt(CH2CHCH2)2(C2H5)I", "note": "Its own record has doubts.", "ωB97M-V": 129.7, "PW6B95-D3(BJ)": 124.3, "PBE0-D3(BJ)": 120.5, "r²SCAN-D4": 113.6}, {"member": "Pt(CH2CHCH2)2 + CH3OH → PtH(CH2CHCH2)2(CH3O)", "note": "Its own record has doubts.", "ωB97M-V": 193.6, "PBE0-D3(BJ)": 186.1, "r²SCAN-D4": 157.3}, {"member": "Pt(CH2CHCH2)2 + CH4 → PtH(CH2CHCH2)2(CH3)", "note": "Its own record has doubts.", "ωB97M-V": 180.0, "PW6B95-D3(BJ)": 191.1, "PBE0-D3(BJ)": 175.2, "r²SCAN-D4": 168.5}, {"member": "Pt(CH2CHCH2)2 + GeH4 → PtH(CH2CHCH2)2(GeH3)", "note": "Its own record has doubts.", "ωB97M-V": 30.3, "PW6B95-D3(BJ)": 35.0, "PBE0-D3(BJ)": 26.5, "r²SCAN-D4": 29.1}, {"member": "Pt(CH2CHCH2)2 + H2 → PtH2(CH2CHCH2)2", "note": "Its own record has doubts.", "ωB97M-V": 72.3, "PW6B95-D3(BJ)": 85.9, "PBE0-D3(BJ)": 68.7, "r²SCAN-D4": 65.2}, {"member": "Pt(CH2CHCH2)2 + H2O → PtH(CH2CHCH2)2(OH)", "note": "Its own record has doubts.", "ωB97M-V": 200.9, "PW6B95-D3(BJ)": 200.2, "PBE0-D3(BJ)": 192.5, "r²SCAN-D4": 164.8}, {"member": "Pt(CH2CHCH2)2 + HBr → PtH(CH2CHCH2)2Br", "note": "Its own record has doubts.", "ωB97M-V": 56.7, "PW6B95-D3(BJ)": 55.0, "PBE0-D3(BJ)": 43.5, "r²SCAN-D4": 31.5}, {"member": "Pt(CH2CHCH2)2 + HCl → PtH(CH2CHCH2)2Cl", "note": "Its own record has doubts.", "ωB97M-V": 90.7, "PBE0-D3(BJ)": 79.6, "r²SCAN-D4": 63.8}, {"member": "Pt(CH2CHCH2)2 + HI → PtH(CH2CHCH2)2I", "note": "Its own record has doubts.", "ωB97M-V": 28.1, "PW6B95-D3(BJ)": 24.1, "PBE0-D3(BJ)": 11.8, "r²SCAN-D4": 4.4}, {"member": "Pt(CH2CHCH2)2 + N2H4 → Pt(CH2CHCH2)2(NH2)2", "note": "Its own record has doubts.", "ωB97M-V": 223.2, "PW6B95-D3(BJ)": 214.3, "PBE0-D3(BJ)": 211.4, "r²SCAN-D4": 173.3}, {"member": "Pt(CH2CHCH2)2 + NH3 → PtH(CH2CHCH2)2(NH2)", "note": "Its own record has doubts.", "ωB97M-V": 180.2, "PBE0-D3(BJ)": 171.6, "r²SCAN-D4": 153.6}, {"member": "Pt(CH2CHCH2)2 + Si2H6 → Pt(CH2CHCH2)2(SiH3)2", "note": "Its own record has doubts.", "ωB97M-V": 39.8, "PW6B95-D3(BJ)": 37.4, "PBE0-D3(BJ)": 34.4, "r²SCAN-D4": 35.7}, {"member": "Pt(CH2CHCH2)2 + SiH4 → PtH(CH2CHCH2)2(SiH3)", "note": "Its own record has doubts.", "ωB97M-V": 30.8, "PW6B95-D3(BJ)": 34.8, "PBE0-D3(BJ)": 26.4, "r²SCAN-D4": 29.2}, {"member": "Pt(CH2CHCH2)2 + SiHCl3 → PtH(CH2CHCH2)2(SiCl3)", "note": "Its own record has doubts.", "ωB97M-V": 28.9, "PW6B95-D3(BJ)": 30.6, "PBE0-D3(BJ)": 23.5, "r²SCAN-D4": 28.0}], "agreement": {"margin": 4.0, "all methods": {"on_each_member's_sign": {"agree": 14, "disagree": 0}, "on_each_pair's_order": {"agree": 74, "disagree": 2, "too_close_to_tell": 15}}, "PBE0-D3(BJ) against ωB97M-V": {"on_each_member's_sign": {"agree": 14, "disagree": 0}, "on_each_pair's_order": {"agree": 84, "disagree": 0, "too_close_to_tell": 7}, "mean_difference": -8.11, "mean_absolute_difference_as_percent_of_the_mean_size": 7.6, "mean_absolute_difference_in_changes_between_members_as_percent_of_their_mean_size": 5.2}, "r²SCAN-D4 against ωB97M-V": {"on_each_member's_sign": {"agree": 14, "disagree": 0}, "on_each_pair's_order": {"agree": 76, "disagree": 2, "too_close_to_tell": 13}, "mean_difference": -19.1, "mean_absolute_difference_as_percent_of_the_mean_size": 18.0, "mean_absolute_difference_in_changes_between_members_as_percent_of_their_mean_size": 20.8}, "PW6B95-D3(BJ) against ωB97M-V": {"on_each_member's_sign": {"agree": 11, "disagree": 0}, "on_each_pair's_order": {"agree": 47, "disagree": 0, "too_close_to_tell": 8}, "mean_difference": 1.09, "mean_absolute_difference_as_percent_of_the_mean_size": 5.7, "mean_absolute_difference_in_changes_between_members_as_percent_of_their_mean_size": 9.4}}}]}